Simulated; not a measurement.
{"material": "P-62m TaN(10-11) on P-31m BaSb₂O₆(10-12)", "family": "metals on semiconductors and insulators", "design": {"substrate": "BaSb2O6", "film": "TaN", "fit": 1}, "method": "One abrupt interface between two stoichiometric slabs in vacuum, at 0 K, with the film strained to the substrate. Indices are on the axes of each space group's standard setting. Each crystal was relaxed beforehand in r²SCAN+rVV10 in VASP. The learned potential PET-MAD ranked its faces and endings, and with D3 chose the arrangement, and but for magnetic metals and some other magnets set the film's thinning and inner displacements and each slab's far face, which DFT holds as they are. r²SCAN+rVV10 in our DFT code (PAW, 480 eV, dipole correction) relaxed up to 6 Å on each side of the interface, and the same atoms of each slab alone, for up to three pairs of endings. The values are those of the pair with the highest work of separation less the cost of its two cuts, which is the potential's less what the bare slabs gain in DFT. Band edges are those of the unstrained bulk crystals in HSE06, plus any spin–orbit shift from r²SCAN in VASP, lined up by the atoms' potentials in each slab's middle, and followed to the interface along any field there.", "check_against_measurements": {"summary": "The barriers were compared with published measurements on 249 pairs, whatever face was measured and with a pair's two barriers related by its measured gap, and were 0.45 eV off for electrons and 0.53 for holes (root mean square), with the largest misses on wide gaps. Their differences between two substrates under one metal beat predicting none, though for electrons only narrowly without the gaps of over 5 eV, but those between two metals on one substrate didn't: they were 0.44 eV off against 0.38, though 70% of those measured at 0.2 eV or more had the right sign. The works were compared with those of 62 pairs, mostly from liquid drops on ceramics or glass and then raised by 28% (the median by which the solid metals' calculated surface energies exceed their liquids' measured surface tensions), and were 0.76 J/m² too high on average, most of all on nitrides, SiC and diamond, and their differences were worse than predicting none (1.04 against 0.54 J/m²). The dipole is unchecked. Where two metals' barriers were calculated to differ by 0.65 eV or more, the measured difference was typically a third of that, so a ranking of metals is the calculation's, and may not hold in real contacts. The 25 electron barriers that were calculated at 0.6 eV or less, with 1.5 eV or more for holes, were 0.5 eV too low on average. About a fifth of the library was added after this comparison: most of its magnets, ordered alloys and semimetals, every crystal of over 24 atoms, and those with Pr, Nd or a noble gas. Eleven electron barriers with those metals, seven of them Cr's, were then 0.77 eV off, or 0.43 without Cr on BN, which was 2.2 eV too low. Three more were stopped unfinished.", "properties": {"electron barrier": {"bar": "missed, with an error in a change of substrate of 0.63 eV, against a bar of 0.40 and 1.31 for predicting no change", "least_change_taken_as_resolved": "0.65 eV"}, "hole barrier": {"bar": "missed, with an error in a change of substrate of 0.80 eV, against a bar of 0.40 and 1.71 for predicting no change", "least_change_taken_as_resolved": "0.8 eV"}}, "failed": {"a barrier's change between two metals on one substrate": "an error of 0.44 eV, against a bar of 0.40 and 0.38 for predicting no change", "work of separation": "an error in a change of 1.04 J/m², against a bar of 0.45 and 0.54 for predicting no change"}}, "known_limit": "Against measurements of liquid metals on crystals with a gap, this method's works of separation did worse than predicting no change. They are those of ideal, clean faces, and can be many times the measured ones, above all on diamond, SiC and nitrides.", "warnings": ["Nothing tests how far the two crystals would react in time, or whether this interface could be grown. Other faces, endings or oxygen contents can give very different values."], "caution": "Some of these results are doubtful; see the notes after them.", "substrate": {"formula": "BaSb2O6", "space_group": "P-31m", "lattice_lengths_A": [5.313, 5.313, 5.758], "face": "(10-12)", "cells_in_the_ending": 1, "outer_planes_before_relaxing": "SbO, O at 0.4 Å, BaO₂ at 1.0 Å, SbO at 1.6 Å", "on_the_relaxed_bare_face": "each element's outermost atom lies at a depth of 0.0 Å for O, 0.8 Å for Sb and 1.3 Å for Ba", "hse06_gap_eV": 4.87, "r2scan_rvv10_gap_without_spin_orbit_coupling_eV": 3.77, "spin_orbit_coupling_included": true, "bare_ionisation_energy_eV": 8.6, "bare_electron_affinity_eV": 3.73}, "film": {"formula": "TaN", "space_group": "P-62m", "lattice_lengths_A": [5.193, 5.193, 2.905], "face": "(10-11)", "cells_in_the_ending": 1, "outer_planes_before_relaxing": "N, Ta at 0.6 Å, TaN at 1.0 Å, Ta at 1.4 Å", "on_the_relaxed_bare_face": "each element's outermost atom lies at a depth of 0.0 Å for N and 0.5 Å for Ta", "note": "The lattice lengths are the unstrained crystal's, and the bare levels the strained film's.", "bare_work_function_eV": 4.04}, "fit": "2 cells of TaN(10-11) on 1 of BaSb₂O₆(10-12), with [1-210] along [1-210], in 57.7 Å² and 132 atoms; the film is strained by +2.3% and +1.4% in the plane and −0.8% along its normal", "values": {"electron_barrier_eV": 0.09, "hole_barrier_eV": 4.78, "work_of_separation_J_per_m2": 2.86, "shortest_distance_across_A": 1.89, "interface_dipole_eV": 0.22}, "standard_errors": {"electron_barrier_eV": 0.2, "hole_barrier_eV": 0.2, "interface_dipole_eV": 0.2}, "definitions": {"electron_barrier_eV": "The substrate's conduction edge less the Fermi level.", "hole_barrier_eV": "The Fermi level less the substrate's valence edge.", "work_of_separation_J_per_m2": "The energy to part the interface into two relaxed slabs, with the film still strained.", "shortest_distance_across_A": "The shortest distance between an atom of the substrate and one of the film.", "interface_dipole_eV": "How far joining raises the film's levels against the substrate's, from where a common vacuum level puts them.", "standard_errors": "Rough allowances for tied endings, a field in a slab, charge in r²SCAN's bands or a semimetal's gap on the k-mesh. They aren't statistical, and leave out the method's own error."}, "search": ["the learned potential PET-MAD, with D3's dispersion, relaxed 32 placings, and has a work of separation of 2.94 J/m² for this one", "BaSb₂O₆ ends, before relaxing and in one cell of its face, in SbO, O at 0.4 Å, BaO₂ at 1.0 Å, SbO at 1.6 Å", "TaN ends, before relaxing and in one cell of its face, in N, Ta at 0.6 Å, TaN at 1.0 Å, Ta at 1.4 Å"], "other_endings": [], "bonding": "shortest distance across 1.89 Å (Ta–O, the film's atom first); contacts within 1.17 times their covalent radii and 0.7 Å of both atoms' shortest: Ta–O 6.9 per nm² at 1.89–2.20 Å, N–Ba 3.5 per nm² at 2.71–3.24 Å, Ta–Sb 1.7 per nm² at 2.96 Å", "structure": {"cell_A": [[5.313, 0.0, 0.0], [0.0, 10.856, 0.0], [0.0, 0.0, 44.8]], "symbols": "O Sb O O Ba O O Sb O O Sb O O Ba O O Sb O O Sb O O Ba O O Sb O O Sb O O Ba O O Sb O O Sb O O Ba O O Sb O O Sb O O Ba O O Sb O O Sb O O Ba O O Sb O O Sb O O Ba O O Sb O N Ta Ta N Ta N N Ta Ta N Ta N N Ta Ta N Ta N N Ta Ta N Ta N N Ta Ta N Ta N N Ta Ta N Ta N N Ta Ta N Ta N N Ta Ta N Ta N N Ta Ta N Ta N N Ta Ta N Ta N", "substrate_atoms": 72, "positions_from_the_learned_potential_A": [[2.03, 0.11, 6.81], [2.52, 9.16, 7.36], [3.59, 7.87, 6.58], [4.27, 1.93, 7.6], [2.63, 5.61, 7.85], [1.2, 8.1, 8.13], [1.65, 2.9, 8.17], [2.66, 1.18, 8.44], [3.31, 10.13, 8.87], [4.7, 4.42, 9.13], [5.3, 2.48, 9.21], [1.02, 0.79, 9.51], [1.66, 5.81, 10.16], [0.09, 9.24, 10.21], [3.66, 1.75, 10.1], [4.28, 6.74, 10.69], [5.31, 5.03, 10.96], [0.61, 3.16, 11.02], [2.04, 8.22, 11.67], [2.66, 6.33, 11.8], [3.68, 4.64, 12.05], [4.29, 9.73, 12.59], [2.66, 2.21, 12.6], [1.02, 5.54, 12.62], [1.64, 10.63, 13.16], [2.66, 8.94, 13.42], [3.27, 7.04, 13.55], [4.7, 1.28, 14.09], [0.0, 10.24, 14.23], [1.02, 8.54, 14.49], [1.64, 2.77, 15.03], [0.0, 6.11, 15.04], [3.68, 9.44, 15.06], [4.29, 3.68, 15.6], [5.31, 1.98, 15.86], [0.61, 0.09, 15.99], [2.04, 5.18, 16.53], [2.66, 3.28, 16.67], [3.68, 1.59, 16.93], [4.29, 6.68, 17.47], [2.66, 10.01, 17.48], [1.02, 2.49, 17.5], [1.64, 7.58, 18.04], [2.66, 5.88, 18.3], [3.27, 3.99, 18.43], [4.7, 9.08, 18.98], [0.0, 7.18, 19.11], [1.02, 5.49, 19.37], [1.64, 10.58, 19.91], [0.0, 3.05, 19.93], [3.68, 6.39, 19.94], [4.31, 0.65, 20.52], [5.31, 9.78, 20.73], [0.6, 7.87, 20.9], [2.06, 2.18, 21.46], [2.65, 0.25, 21.55], [3.67, 9.4, 21.83], [4.18, 3.7, 22.62], [2.62, 6.83, 22.24], [1.03, 10.27, 22.35], [1.57, 4.57, 23.22], [2.55, 2.82, 23.3], [3.2, 0.94, 23.37], [4.6, 5.92, 24.32], [5.24, 4.1, 24.27], [0.84, 2.33, 24.12], [0.37, 8.48, 25.47], [0.03, 0.01, 24.64], [3.51, 3.25, 25.17], [3.23, 9.78, 25.91], [3.83, 7.57, 25.34], [0.79, 4.05, 26.05], [1.65, 9.83, 38.22], [0.68, 8.2, 37.63], [3.27, 5.88, 37.36], [1.27, 6.11, 37.46], [3.32, 9.51, 37.0], [4.29, 7.48, 36.51], [1.68, 8.35, 35.88], [0.63, 6.5, 35.37], [0.62, 9.87, 34.98], [3.87, 9.84, 34.97], [3.3, 7.76, 34.59], [4.34, 5.9, 34.03], [1.68, 6.75, 33.49], [3.3, 10.31, 32.95], [0.63, 8.23, 32.55], [3.88, 8.23, 32.55], [3.3, 6.15, 32.16], [1.67, 9.72, 31.63], [1.68, 5.15, 31.08], [3.28, 8.72, 30.52], [0.62, 6.65, 30.2], [3.9, 6.64, 30.17], [0.62, 9.97, 29.74], [1.66, 8.11, 29.26], [4.23, 9.02, 28.59], [3.27, 6.99, 28.15], [0.59, 5.06, 27.65], [1.19, 10.38, 27.73], [0.56, 8.24, 27.37], [1.63, 6.59, 27.01], [4.3, 4.41, 38.22], [3.34, 2.77, 37.63], [0.62, 0.45, 37.36], [3.93, 0.68, 37.46], [0.66, 4.08, 37.0], [1.63, 2.05, 36.51], [4.34, 2.92, 35.88], [3.29, 1.07, 35.37], [3.27, 4.44, 34.98], [1.22, 4.42, 34.97], [0.64, 2.33, 34.59], [1.68, 0.48, 34.03], [4.34, 1.33, 33.49], [0.64, 4.88, 32.95], [3.28, 2.8, 32.55], [1.22, 2.81, 32.55], [0.63, 0.73, 32.15], [4.34, 4.29, 31.62], [4.31, 10.6, 31.06], [0.64, 3.29, 30.51], [3.28, 1.24, 30.17], [1.24, 1.21, 30.16], [3.31, 4.54, 29.72], [4.33, 2.7, 29.18], [1.65, 3.53, 28.6], [0.65, 1.54, 28.15], [3.2, 10.56, 27.58], [3.89, 4.95, 27.71], [3.29, 2.89, 27.26], [4.37, 1.26, 26.94]], "relaxed_positions_A": [[2.03, 0.11, 6.81], [2.52, 9.16, 7.36], [3.59, 7.87, 6.58], [4.27, 1.93, 7.6], [2.63, 5.61, 7.85], [1.2, 8.1, 8.13], [1.65, 2.9, 8.17], [2.66, 1.18, 8.44], [3.31, 10.13, 8.87], [4.7, 4.42, 9.13], [5.3, 2.48, 9.21], [1.02, 0.79, 9.51], [1.66, 5.81, 10.16], [0.09, 9.24, 10.21], [3.66, 1.75, 10.1], [4.28, 6.74, 10.69], [5.31, 5.03, 10.96], [0.61, 3.16, 11.02], [2.04, 8.22, 11.67], [2.66, 6.33, 11.8], [3.68, 4.64, 12.05], [4.29, 9.73, 12.59], [2.66, 2.21, 12.6], [1.02, 5.54, 12.62], [1.64, 10.63, 13.16], [2.66, 8.94, 13.42], [3.27, 7.04, 13.55], [4.7, 1.28, 14.09], [0.0, 10.24, 14.23], [1.02, 8.54, 14.49], [1.64, 2.77, 15.03], [0.0, 6.11, 15.04], [3.68, 9.44, 15.06], [4.29, 3.68, 15.6], [5.31, 1.98, 15.86], [0.61, 0.09, 15.99], [2.04, 5.18, 16.53], [2.66, 3.28, 16.67], [3.68, 1.59, 16.93], [4.29, 6.68, 17.47], [2.66, 10.01, 17.48], [1.02, 2.49, 17.5], [1.64, 7.58, 18.04], [2.66, 5.88, 18.3], [3.27, 3.99, 18.43], [4.7, 9.08, 18.98], [0.0, 7.18, 19.11], [1.02, 5.49, 19.37], [1.64, 10.58, 19.91], [0.0, 3.05, 19.93], [3.68, 6.39, 19.94], [4.3, 0.63, 20.48], [5.31, 9.78, 20.74], [0.6, 7.87, 20.87], [2.08, 2.17, 21.41], [2.66, 0.26, 21.55], [3.68, 9.39, 21.8], [4.19, 3.69, 22.55], [2.6, 6.81, 22.27], [1.05, 10.26, 22.34], [1.58, 4.57, 23.13], [2.56, 2.84, 23.26], [3.21, 0.95, 23.34], [4.66, 5.96, 24.15], [5.24, 4.13, 24.21], [0.84, 2.35, 24.04], [0.4, 8.47, 25.38], [0.1, 0.03, 24.68], [3.49, 3.28, 25.06], [3.36, 9.67, 25.95], [3.87, 7.59, 25.28], [0.67, 4.07, 26.02], [1.62, 9.82, 38.17], [0.66, 8.18, 37.57], [3.25, 5.86, 37.3], [1.25, 6.09, 37.4], [3.3, 9.49, 36.94], [4.27, 7.46, 36.45], [1.66, 8.33, 35.82], [0.61, 6.48, 35.31], [0.6, 9.85, 34.93], [3.85, 9.82, 34.92], [3.28, 7.74, 34.53], [4.32, 5.89, 33.98], [1.66, 6.74, 33.44], [3.28, 10.29, 32.9], [0.61, 8.21, 32.5], [3.86, 8.22, 32.5], [3.27, 6.13, 32.1], [1.65, 9.71, 31.57], [1.66, 5.11, 31.04], [3.27, 8.7, 30.46], [0.62, 6.62, 30.14], [3.87, 6.6, 30.12], [0.6, 9.95, 29.68], [1.67, 8.11, 29.18], [4.26, 8.95, 28.55], [3.27, 6.95, 28.1], [0.61, 5.11, 27.66], [1.21, 10.37, 27.67], [0.58, 8.25, 27.32], [1.63, 6.61, 26.91], [4.28, 4.39, 38.17], [3.32, 2.75, 37.57], [0.6, 0.43, 37.3], [3.91, 0.67, 37.4], [0.64, 4.06, 36.94], [1.61, 2.03, 36.45], [4.32, 2.91, 35.82], [3.27, 1.05, 35.31], [3.25, 4.43, 34.93], [1.2, 4.4, 34.92], [0.62, 2.31, 34.53], [1.66, 0.46, 33.98], [4.32, 1.31, 33.44], [0.62, 4.86, 32.9], [3.26, 2.79, 32.5], [1.2, 2.79, 32.5], [0.61, 0.71, 32.1], [4.31, 4.28, 31.56], [4.31, 10.56, 31.03], [0.61, 3.27, 30.45], [3.28, 1.22, 30.12], [1.2, 1.18, 30.09], [3.27, 4.51, 29.67], [4.31, 2.69, 29.13], [1.64, 3.5, 28.55], [0.68, 1.55, 28.08], [3.24, 10.57, 27.6], [3.88, 4.96, 27.69], [3.28, 2.85, 27.21], [4.37, 1.27, 26.85]], "largest_force_eV_per_A": 0.071}, "notes_on_the_results": {"warnings": ["The Fermi level has reached r²SCAN's own conduction band, whose carriers hold it back, so the barriers are less sure. The edges are read just behind the relaxed atoms.", "The joined cell has rearranged, moving an atom of Sb in BaSb₂O₆ by 1.7 Å, and another search could end elsewhere.", "The crystals have begun to react or mix, and the values include that. These atoms have lost at least half of their shortest bonds to their own crystal, and are bonded to the other: 1 O of BaSb₂O₆ (from Sb to Ta)."]}, "run_times": ["structure search with the learned potential PET-MAD and D3 (132 atoms): 415 s on 16 vCPUs (AMD EPYC).", "r²SCAN+rVV10 potentials and edges of a bulk crystal in our DFT code (9 atoms): 5 s on 16 vCPUs (AMD EPYC).", "HSE06 band edges of a bulk crystal in our DFT code (9 atoms): 8 s on 16 vCPUs (AMD EPYC).", "r²SCAN+rVV10 relaxation of a slab in our DFT code, 3 runs (60 to 132 atoms): 52 to 399 s each on 16 vCPUs (AMD EPYC, Intel Xeon).", "r²SCAN+rVV10 single point of a slab in our DFT code, 3 runs (60 to 132 atoms): 74 to 400 s each on 16 vCPUs (Intel Xeon)."]}